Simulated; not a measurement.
{"formula": "TlInW2O8", "space_group": "C2/c", "property": "Bader charges", "method": {"name": "r²SCAN, with Bader's analysis of the density", "program": "our DFT code", "known_error": "In our tests on over 100 crystals, our DFT code's and VASP's mean charges of an element differed by 0.01 e in the median, and by about 0.3 e at most, in perchlorates, where our DFT code's match a calculation with all the electrons."}, "notes": ["Sites are numbered by element in the order of the structure's list, and are given only where an element's atoms differ by 0.05 e or more.", "A Bader charge is not an oxidation state: in a salt it's usually smaller, and in an alloy it also counts how the atoms share the space.", "Our own script averages the atoms' charges, and gives any maximum of the density on a bond between two like atoms of a non-metal or metalloid to those atoms.", "The values leave out spin–orbit coupling.", "The remaining notes are on the crystal's structure and ground state.", "The gap in r²SCAN is typically 20 to 30% too narrow, by our tests."], "structure": {"cell": {"a": 10.897, "b": 10.167, "c": 7.423, "beta": 130.93}, "sites": [["Tl", "4e", 0, 0.2059, 0.25], ["In", "4e", 0, 0.775, 0.25], ["W", "8f", 0.1982, 0.5, 0.2242], ["O", "8f", 0.0117, 0.3875, 0.9539], ["O", "8f", 0.1405, 0.101, 0.7055], ["O", "8f", 0.1882, 0.4302, 0.4387], ["O", "8f", 0.1988, 0.1492, 0.1145]], "relaxed_in": "r²SCAN", "starting_structure": "a guess, made by putting other elements into another crystal's structure, and relaxing or resizing it with learned potentials"}, "values": {"mean_charges_e": {"Tl": 0.86, "In": 2.09, "W": 3.1, "O": -1.14}, "charges_of_unlike_sites_e": {"O1": -1.24, "O2": -1.09, "O3": -1.13, "O4": -1.11}, "mean_basin_volumes_Å3": {"Tl": 24.1, "In": 11.8, "W": 9.0, "O": 12.7}}, "ground_state": {"method": "r²SCAN", "program": "our DFT code", "energy_above_hull_meV_per_atom": 0, "magnetic_order": "none"}, "run_times": {"this_property": ["Our DFT code, r²SCAN single point with Bader charges (24 atoms, 5×5×5 k-mesh): 19 s on 16 vCPUs (Intel Xeon)."]}}